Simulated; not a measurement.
{"formula": "BaSbF7", "space_group": "P-1", "property": "dielectric response", "method": {"name": "r²SCAN perturbation theory, at 0 K", "program": "dft", "known_error": "In our tests against measurements, in r²SCAN, electronic permittivities of main-group and closed-shell compounds were typically 4% too high (65 crystals), and static ones under 20 were 4% off (85, mostly measured at room temperature)."}, "notes": ["The indices and the reflectance, at normal incidence, hold well below the gap and above the vibrations, and the polarisability is by Clausius and Mossotti's relation. A single permittivity is a mean over directions, and the single index and the reflectance follow from the mean electronic permittivity. The principal indices are listed lowest first, and the birefringence is their spread.", "Tensors have x along a and y in the plane of a and b, and a Born tensor is that of the atom at its site's listed position, with a row for each direction of the field. An element's sites are numbered in the structure's order.", "The listed frequencies are harmonic, at Γ and transverse, with each degenerate set given once. Stability away from Γ wasn't calculated.", "The values leave out spin–orbit coupling.", "The remaining notes are on the crystal's structure and ground state.", "The gap of a halide in r²SCAN is typically 25 to 35% too narrow, by our tests."], "structure": {"cell": {"a": 4.814, "b": 7.635, "c": 7.823, "alpha": 107.24, "beta": 102.82, "gamma": 90.29}, "sites": [["Ba", "2i", 0.1641, 0.3441, 0.2804], ["Sb", "2i", 0.3541, 0.1822, 0.7834], ["F", "2i", 0.0667, 0.0553, 0.8434], ["F", "2i", 0.1143, 0.1814, 0.5569], ["F", "2i", 0.2111, 0.4054, 0.9062], ["F", "2i", 0.2892, 0.5657, 0.6055], ["F", "2i", 0.3516, 0.6897, 0.2654], ["F", "2i", 0.4107, 0.8027, 0.9815], ["F", "2i", 0.4892, 0.9537, 0.6758]], "relaxed_in": "r²SCAN", "starting_structure": "a guess, made by putting other elements into another crystal's structure, and relaxing or resizing it with learned potentials"}, "values": {"static_permittivity": 7.7, "electronic_permittivity": 2.24, "ionic_permittivity": 5.46, "refractive_index": 1.5, "principal_refractive_indices": [1.483, 1.501, 1.508], "birefringence": 0.025, "reflectance_below_the_gap": 0.04, "electronic_polarisability_Å3_per_formula_unit": 9.33, "static_permittivity_tensor": [[8.24, -0.62, 0.16], [-0.62, 7.45, -0.15], [0.16, -0.15, 7.41]], "electronic_permittivity_tensor": [[2.27, 0, -0.01], [0, 2.2, 0.02], [-0.01, 0.02, 2.26]], "born_charges_e": [{"site": "Ba", "mean": 2.7, "tensor": [[2.94, 0.04, 0.01], [-0.02, 2.51, 0.07], [-0.05, 0.08, 2.66]]}, {"site": "Sb", "mean": 4.16, "tensor": [[4.13, -0.06, -0.08], [0.06, 4.14, 0.01], [0.01, -0.01, 4.21]]}, {"site": "F1", "mean": -0.93, "tensor": [[-1.06, -0.32, 0.1], [-0.31, -1.0, 0.03], [0.07, 0, -0.75]]}, {"site": "F2", "mean": -0.91, "tensor": [[-0.71, 0.04, -0.16], [0.03, -0.79, 0.24], [-0.15, 0.24, -1.23]]}, {"site": "F3", "mean": -0.93, "tensor": [[-0.84, 0.25, 0.14], [0.23, -1.05, -0.15], [0.14, -0.11, -0.9]]}, {"site": "F4", "mean": -1.3, "tensor": [[-1.69, 0.01, 0.02], [0.01, -0.89, -0.2], [0.01, -0.21, -1.33]]}, {"site": "F5", "mean": -0.92, "tensor": [[-1.05, -0.35, 0.08], [-0.35, -1.05, 0.07], [0.08, 0.11, -0.65]]}, {"site": "F6", "mean": -0.94, "tensor": [[-0.88, 0.05, -0.22], [0.03, -0.69, 0.1], [-0.23, 0.1, -1.26]]}, {"site": "F7", "mean": -0.92, "tensor": [[-0.84, 0.33, 0.11], [0.32, -1.18, -0.18], [0.13, -0.21, -0.75]]}], "infrared_active_frequencies_cm-1": [49, 63, 73, 96, 106, 114, 153, 188, 196, 206, 228, 252, 256, 260, 265, 283, 298, 309, 551, 568, 622, 634, 642, 649], "permittivity_that_each_adds": [1.2, 1.04, 0.39, 0.43, 0.28, 0.02, 0.44, 0.01, 0.06, 0.02, 0.49, 0.19, 0.02, 0.33, 0.17, 0.09, 0.0, 0.01, 0.0, 0.01, 0.04, 0.08, 0.05, 0.08], "other_optical_frequencies_cm-1": [52, 61, 77, 79, 84, 101, 111, 115, 124, 138, 189, 193, 203, 255, 262, 271, 285, 292, 297, 300, 306, 556, 557, 626, 636, 653, 656], "highest_polar_longitudinal_frequency_cm-1": 691}, "ground_state": {"method": "r²SCAN", "program": "dft", "energy_above_hull_meV_per_atom": 0, "magnetic_order": "none"}, "notes_on_the_results": {"notes": ["Of the 5.46 that the ions add to the mean permittivity, 1.20 comes from the vibration at 49 cm⁻¹ (kinetic energy 48% Ba, 36% F and 16% Sb), 1.04 from that at 63 cm⁻¹ (53% Ba, 31% F and 16% Sb) and 0.49 from that at 228 cm⁻¹ (90% F). The polar vibrations' mean frequency, weighted by what each adds and taken over inverse squares, is 76 cm⁻¹.", "The lowest optical vibration's kinetic energy is 48% Ba, 36% F and 16% Sb, and the highest one's 79% F and 21% Sb.", "The structure's symmetry forbids piezoelectricity."]}, "run_times": {"this_property": ["r²SCAN DFPT Γ-point phonons, permittivity and Born charges with their ground state (18 atoms, 45 k-points, further k-points of its own for the field's response): 45 s on 16 vCPUs (AMD EPYC)."]}}